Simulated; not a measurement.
{"formula": "MnCo4Ga3", "space_group": "R-3m", "property": "plasma frequency and Fermi velocity", "method": {"name": "r²SCAN", "program": "The DFT code and BoltzTraP2 26.3.1", "known_error": "In our tests on 28 metals, its plasma frequencies missed the measured ones by 13% in the median and were mostly too high, most of all in the magnets Fe and FeSn, at 1.7 and 2.6 times the measured."}, "notes": ["BoltzTraP2 interpolated the bands from 338 irreducible k-points. The sums over the Fermi surface are at 300 K, without spin–orbit coupling. The plasma frequency is Drude's, unscreened. All electrons are taken to have one mean free path λ, which isn't calculated. Correlations that make electrons heavier are left out.", "These are the figures of the magnetic order that is given, and can change much with that order.", "The remaining notes are on the crystal's structure and ground state.", "r²SCAN can give a metal moments that are too large, or that the real one lacks, and can choose the wrong order."], "values": {"plasma_frequency_eV": 3.52, "rms_fermi_velocity_1e5_m_per_s": 3.62, "resistivity_times_mean_free_path_1e-16_ohm_m2": 16.7, "lowest_plasma_frequency_eV": 0.97, "highest_plasma_frequency_eV": 4.25, "resistivity_times_mean_free_path_along_best_axis_1e-16_ohm_m2": 11.4, "resistivity_times_mean_free_path_along_worst_axis_1e-16_ohm_m2": 216}, "structure": {"cell": {"a": 4.051, "c": 19.818}, "sites": [["Mn", "3a", 0, 0, 0], ["Co", "6c", 0, 0, 0.1273], ["Co", "6c", 0, 0, 0.3771], ["Ga", "3b", 0, 0, 0.5], ["Ga", "6c", 0, 0, 0.2548]], "relaxed_in": "r²SCAN", "starting_structure": "a guess, made by putting other elements into another crystal's structure, and relaxing or resizing it with learned potentials"}, "ground_state": {"method": "r²SCAN", "program": "dft", "energy_above_hull_meV_per_atom": 0, "magnetic_order": "antiferromagnetic"}, "notes_on_the_results": {"notes": ["The plasma frequency is 4.25 eV in the ab plane and 0.97 along c, with a root mean square of 3.52.", "The resistivity times λ is 11.4 × 10⁻¹⁶ Ω m² in the ab plane and 216 along c, with a harmonic mean of 16.7."]}, "run_times": {"this_property": ["r²SCAN single point with band energies, 5 runs (16 atoms, 432 k-points, spin-polarised): from 20 s (bands at 49 k-points) to 49 s (bands at 320 k-points) on 16 vCPUs (AMD EPYC), summing to 3.0 min.", "BoltzTraP2, band interpolation and Boltzmann transport, 3 runs (16 atoms, 20 bands): from 5 s (49 irreducible k-points) to 6 s (338 irreducible k-points) on 4 vCPUs (AMD EPYC), summing to 16 s.", "Together these used 50 vCPU-minutes."]}}